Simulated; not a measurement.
{"series": "Paramagnetic pairs with Cd on a site of Ga in wurtzite GaN, at the charge 0", "what_changes": "its partner (a small v is a vacancy)", "about": "These values are gathered from the members' own records, and the series may have further members that aren't given here. A pair of members is compared in the methods that have both. The methods disagree on it if two put it in opposite orders, each by more than any stated margin, and it's otherwise too close to tell if one is within that margin. Signs are counted likewise. A percentage is null where the mean size is within the margin. Agreement between methods doesn't show that they're right.", "quantities": [{"quantity": "the principal hyperfine coupling of ⁶⁹Ga, for the shell and along the axis where it's largest in HSE06, in MHz", "methods_and_checks": ["These are calculated by DFT in VASP, in HSE06, a dielectric-dependent PBE0, r²SCAN and PBEsol, all at HSE06's static structure, with no spin–orbit coupling. Even in the hybrids, a small isotropic part can be off by tens of per cent or more for that reason, as each record's tests on radicals show. Each cell has one k-point. For the same spin density a coupling goes as 1/S. Against measured couplings, HSE06's median error in size was 7% for nuclei other than transition-metal guests' own, which passed our check, and 39% for those, which missed it: d³ and d⁵ ions were too small, and the d⁷ and d⁸ ions of Co, Ni and Cu too large."], "members": [{"member": "Al_Ga, S = 1/2", "HSE06": -95.3, "DD-PBE0": -87.3, "r²SCAN": -79.5, "PBEsol": -49.6}, {"member": "As_N, S = 1/2", "HSE06": -50.7, "DD-PBE0": -48.1, "r²SCAN": -48.3, "PBEsol": -36.2}, {"member": "B_Ga, S = 1/2", "HSE06": -90.5, "DD-PBE0": -85.6, "r²SCAN": -87.8, "PBEsol": -58.8}, {"member": "Cd_Ga, S = 1", "note": "another state is close", "HSE06": -46.1, "DD-PBE0": -43.7, "r²SCAN": -44.0, "PBEsol": -31.1}, {"member": "F_N, S = 1/2", "note": "never the lowest charge", "HSE06": 1770.0, "DD-PBE0": 1718.0, "r²SCAN": 1816.0, "PBEsol": 1477.0}, {"member": "Fe_Ga, S = 2", "HSE06": 26.5, "DD-PBE0": 25.7, "r²SCAN": 27.1, "PBEsol": 27.3}, {"member": "In_Ga, S = 1/2", "HSE06": -84.9, "DD-PBE0": -77.2, "r²SCAN": -71.3, "PBEsol": -45.0}, {"member": "Mg_Ga, S = 1", "HSE06": -51.3, "DD-PBE0": -49.7, "r²SCAN": -51.9, "PBEsol": -36.9}, {"member": "Mn_Ga, S = 3/2", "HSE06": 34.3, "DD-PBE0": 34.8, "r²SCAN": 40.8, "PBEsol": 41.7}, {"member": "P_N, S = 1/2", "HSE06": -55.3, "DD-PBE0": -52.8, "r²SCAN": -55.5, "PBEsol": -40.3}, {"member": "Sc_Ga, S = 1/2", "HSE06": -86.9, "DD-PBE0": -80.7, "r²SCAN": -77.9, "PBEsol": -48.1}, {"member": "Zn_Ga, S = 1", "HSE06": -47.0, "DD-PBE0": -43.2, "PBEsol": -23.7}]}, {"quantity": "the principal hyperfine coupling of ¹⁴N, for the shell and along the axis where it's largest in HSE06, in MHz", "methods_and_checks": ["These are calculated by DFT in VASP, in HSE06, a dielectric-dependent PBE0, r²SCAN and PBEsol, all at HSE06's static structure, with no spin–orbit coupling. Even in the hybrids, a small isotropic part can be off by tens of per cent or more for that reason, as each record's tests on radicals show. Each cell has one k-point. For the same spin density a coupling goes as 1/S. Against measured couplings, HSE06's median error in size was 7% for nuclei other than transition-metal guests' own, which passed our check, and 39% for those, which missed it: d³ and d⁵ ions were too small, and the d⁷ and d⁸ ions of Co, Ni and Cu too large."], "members": [{"member": "Al_Ga, S = 1/2", "HSE06": 76.7, "DD-PBE0": 67.3, "r²SCAN": 64.0, "PBEsol": 34.0}, {"member": "As_N, S = 1/2", "HSE06": 12.8, "DD-PBE0": 12.4, "r²SCAN": 14.4, "PBEsol": 11.0}, {"member": "B_Ga, S = 1/2", "HSE06": 89.8, "DD-PBE0": 82.6, "r²SCAN": 92.8, "PBEsol": 47.1}, {"member": "Cd_Ga, S = 1", "note": "another state is close", "HSE06": 36.6, "DD-PBE0": 33.3, "r²SCAN": 38.4, "PBEsol": 21.6}, {"member": "F_N, S = 1/2", "note": "never the lowest charge", "HSE06": 41.6, "DD-PBE0": 40.9, "r²SCAN": 44.1, "PBEsol": 36.5}, {"member": "Fe_Ga, S = 2", "HSE06": 9.85, "DD-PBE0": 9.8, "r²SCAN": 11.5, "PBEsol": 9.06}, {"member": "In_Ga, S = 1/2", "HSE06": 72.4, "DD-PBE0": 63.2, "r²SCAN": 61.1, "PBEsol": 33.3}, {"member": "Mg_Ga, S = 1", "note": "In PBEsol this coupling differs between the one k-point and a mesh by 11% of the larger.", "HSE06": 37.6, "DD-PBE0": 34.1, "PBEsol": 19.4}, {"member": "Mn_Ga, S = 3/2", "HSE06": -8.71, "DD-PBE0": -7.35, "r²SCAN": -6.04, "PBEsol": -4.86}, {"member": "P_N, S = 1/2", "HSE06": 12.3, "DD-PBE0": 11.8, "r²SCAN": 13.9, "PBEsol": 10.4}, {"member": "Sc_Ga, S = 1/2", "HSE06": 78.0, "DD-PBE0": 69.4, "r²SCAN": 69.1, "PBEsol": 36.5}, {"member": "Zn_Ga, S = 1", "HSE06": 35.6, "DD-PBE0": 31.9, "PBEsol": 18.7}]}]}